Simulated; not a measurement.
{"material": "P6₃/mmc Ru(10-11) on Pmc2₁ InGaN₂(010) [wurtzite (10-10)]", "family": "metals on semiconductors and insulators", "design": {"substrate": "InGaN2", "film": "Ru", "fit": 1}, "method": "One abrupt interface between two stoichiometric slabs in vacuum, at 0 K, with the film strained to the substrate. Indices are on the axes of each space group's standard setting. Each crystal was relaxed beforehand in r²SCAN+rVV10 in VASP. The learned potential PET-MAD ranked its faces and endings, and with D3 chose the arrangement, and but for magnetic metals and some other magnets set the film's thinning and inner displacements and each slab's far face, which DFT holds as they are. r²SCAN+rVV10 in our DFT code (PAW, 480 eV, dipole correction) relaxed up to 6 Å on each side of the interface, and the same atoms of each slab alone, for up to three pairs of endings. The values are those of the pair with the highest work of separation less the cost of its two cuts, which is the potential's less what the bare slabs gain in DFT. Band edges are those of the unstrained bulk crystals in HSE06, plus any spin–orbit shift from r²SCAN in VASP, lined up by the atoms' potentials in each slab's middle, and followed to the interface along any field there.", "check_against_measurements": {"summary": "The barriers were compared with published measurements on 249 pairs, whatever face was measured and with a pair's two barriers related by its measured gap, and were 0.45 eV off for electrons and 0.53 for holes (root mean square), with the largest misses on wide gaps. Their differences between two substrates under one metal beat predicting none, though for electrons only narrowly without the gaps of over 5 eV, but those between two metals on one substrate didn't: they were 0.44 eV off against 0.38, though 70% of those measured at 0.2 eV or more had the right sign. The works were compared with those of 62 pairs, mostly from liquid drops on ceramics or glass and then raised by 28% (the median by which the solid metals' calculated surface energies exceed their liquids' measured surface tensions), and were 0.76 J/m² too high on average, most of all on nitrides, SiC and diamond, and their differences were worse than predicting none (1.04 against 0.54 J/m²). The dipole is unchecked. Where two metals' barriers were calculated to differ by 0.65 eV or more, the measured difference was typically a third of that, so a ranking of metals is the calculation's, and may not hold in real contacts. The 25 electron barriers that were calculated at 0.6 eV or less, with 1.5 eV or more for holes, were 0.5 eV too low on average. About a fifth of the library was added after this comparison: most of its magnets, ordered alloys and semimetals, every crystal of over 24 atoms, and those with Pr, Nd or a noble gas. Eleven electron barriers with those metals, seven of them Cr's, were then 0.77 eV off, or 0.43 without Cr on BN, which was 2.2 eV too low. Three more were stopped unfinished.", "properties": {"electron barrier": {"bar": "missed, with an error in a change of substrate of 0.63 eV, against a bar of 0.40 and 1.31 for predicting no change", "least_change_taken_as_resolved": "0.65 eV"}, "hole barrier": {"bar": "missed, with an error in a change of substrate of 0.80 eV, against a bar of 0.40 and 1.71 for predicting no change", "least_change_taken_as_resolved": "0.8 eV"}}, "failed": {"a barrier's change between two metals on one substrate": "an error of 0.44 eV, against a bar of 0.40 and 0.38 for predicting no change", "work of separation": "an error in a change of 1.04 J/m², against a bar of 0.45 and 0.54 for predicting no change"}}, "known_limit": "Against measurements of liquid metals on crystals with a gap, this method's works of separation did worse than predicting no change. They are those of ideal, clean faces, and can be many times the measured ones, above all on diamond, SiC and nitrides.", "warnings": ["Under this face, InGaN₂'s ordered cell has planes with unlike shares of In and Ga, where a random alloy's are alike. So its bare levels and the values belong to this ordering and ending, and needn't be the alloy's.", "InGaN₂ is a small ordered cell, which stands for a crystal whose mixed atoms are usually disordered. Its gap and band edges may differ from a random one's by a few tenths of an eV.", "Nothing tests how far the two crystals would react in time, or whether this interface could be grown. Other faces, endings or oxygen contents can give very different values."], "caution": "Some of these results are doubtful; see the notes after them.", "substrate": {"formula": "InGaN2", "space_group": "Pmc2_1", "lattice_lengths_A": [3.341, 5.848, 5.45], "face": "(010)", "cells_in_the_ending": 1, "outer_planes_before_relaxing": "InN, GaN at 1.0 Å, GaN at 2.8 Å", "on_the_relaxed_bare_face": "each element's outermost atom lies at a depth of 0.0 Å for N, 0.2 Å for In and 0.8 Å for Ga", "hse06_gap_eV": 1.59, "r2scan_rvv10_gap_without_spin_orbit_coupling_eV": 0.82, "spin_orbit_coupling_included": true, "bare_ionisation_energy_eV": 5.82, "bare_electron_affinity_eV": 4.23}, "film": {"formula": "Ru", "space_group": "P6_3/mmc", "lattice_lengths_A": [2.699, 2.699, 4.267], "face": "(10-11)", "cells_in_the_ending": 1, "outer_planes_before_relaxing": "Ru, Ru at 0.3 Å, Ru at 2.1 Å, Ru at 2.4 Å", "note": "The lattice lengths are the unstrained crystal's, and the bare levels the strained film's.", "bare_work_function_eV": 5.02}, "fit": "4 cells of Ru(10-11) on 3 of InGaN₂(010), with [1-210] along [001], in 54.6 Å² and 144 atoms; the film is strained by +3.0% and +0.9% in the plane and −1.3% along its normal", "values": {"electron_barrier_eV": -0.15, "hole_barrier_eV": 1.75, "work_of_separation_J_per_m2": 2.9, "shortest_distance_across_A": 2.09, "interface_dipole_eV": 0.94}, "standard_errors": {"work_of_separation_J_per_m2": 0.01, "electron_barrier_eV": 0.21, "hole_barrier_eV": 0.21, "interface_dipole_eV": 0.36, "shortest_distance_across_A": 0.01}, "definitions": {"electron_barrier_eV": "The substrate's conduction edge less the Fermi level.", "hole_barrier_eV": "The Fermi level less the substrate's valence edge.", "work_of_separation_J_per_m2": "The energy to part the interface into two relaxed slabs, with the film still strained.", "shortest_distance_across_A": "The shortest distance between an atom of the substrate and one of the film.", "interface_dipole_eV": "How far joining raises the film's levels against the substrate's, from where a common vacuum level puts them.", "standard_errors": "Rough allowances for tied endings, a field in a slab, charge in r²SCAN's bands or a semimetal's gap on the k-mesh. They aren't statistical, and leave out the method's own error."}, "search": ["the learned potential PET-MAD, with D3's dispersion, relaxed 32 placings of 2 pairs of endings, and has a work of separation of 2.94 J/m² for this one", "InGaN₂ ends, before relaxing and in one cell of its face, in InN, GaN at 1.0 Å, GaN at 2.8 Å", "Ru ends, before relaxing and in one cell of its face, in Ru, Ru at 0.3 Å, Ru at 2.1 Å, Ru at 2.4 Å", "InGaN₂'s indices are on its ordered cell's axes, and its (010) is the (10-10) face of its parent wurtzite"], "other_endings": ["in the same DFT with InGaN₂ ending in GaN, InN at 1.0 Å, which ranks 0.07 J/m² behind: electron barrier −0.30 eV, hole barrier 1.89 eV, dipole +0.35 eV and work of separation 2.88 J/m², with a bare ionisation energy of 6.56 eV for InGaN₂ and Ru–N nearest across (its joined cell's furthest atom, of N, moved 0.52 Å; less sure, for charge in r²SCAN's own bands and a negative barrier)", "another pair of endings ties with the first, in this ranking or in the potential's alone, so its values could have come first"], "bonding": "shortest distance across 2.09 Å (Ru–N, the film's atom first); contacts within 1.17 times their covalent radii and 0.7 Å of both atoms' shortest: Ru–N 11.0 per nm² at 2.09–2.23 Å, Ru–In 11.0 per nm² at 2.55–2.84 Å", "structure": {"cell_A": [[0.0, 5.45, 0.0], [-10.023, 0.0, 0.0], [0.0, 0.0, 48.0]], "symbols": "In N Ga N N Ga N In In N Ga N N Ga N In In N Ga N N Ga N In In N Ga N N Ga N In In N Ga N N Ga N In In N Ga N N Ga N In In N Ga N N Ga N In In N Ga N N Ga N In In N Ga N N Ga N In In N Ga N N Ga N In In N Ga N N Ga N In In N Ga N N Ga N In Ru Ru Ru Ru Ru Ru Ru Ru Ru Ru Ru Ru Ru Ru Ru Ru Ru Ru Ru Ru Ru Ru Ru Ru Ru Ru Ru Ru Ru Ru Ru Ru Ru Ru Ru Ru Ru Ru Ru Ru Ru Ru Ru Ru Ru Ru Ru Ru", "substrate_atoms": 96, "positions_from_the_learned_potential_A": [[-6.68, 5.25, 7.45], [-6.68, 3.22, 7.22], [-5.01, 2.71, 8.06], [-5.01, 0.78, 8.26], [-5.01, 3.5, 9.92], [-5.01, 5.43, 10.09], [-6.68, 0.57, 10.94], [-6.68, 2.74, 10.99], [-6.68, 5.45, 13.02], [-6.68, 3.28, 13.09], [-5.01, 2.72, 14.0], [-5.01, 0.77, 14.1], [-5.01, 3.5, 15.77], [-5.01, 5.44, 15.87], [-6.68, 0.55, 16.78], [-6.68, 2.72, 16.85], [-6.68, 5.45, 18.87], [-6.68, 3.28, 18.94], [-5.01, 2.72, 19.84], [-5.01, 0.77, 19.94], [-5.01, 3.5, 21.62], [-5.01, 5.44, 21.72], [-6.68, 0.55, 22.63], [-6.68, 2.72, 22.7], [-6.67, 0.02, 24.73], [-6.68, 3.29, 24.75], [-5.0, 2.75, 25.61], [-5.01, 0.83, 25.91], [-4.99, 3.63, 27.31], [-5.09, 0.09, 27.71], [-6.78, 0.41, 28.73], [-6.67, 2.97, 28.38], [-3.34, 5.25, 7.45], [-3.34, 3.22, 7.22], [-1.67, 2.71, 8.06], [-1.67, 0.78, 8.26], [-1.67, 3.5, 9.92], [-1.67, 5.43, 10.09], [-3.34, 0.57, 10.94], [-3.34, 2.74, 10.99], [-3.34, 5.45, 13.02], [-3.34, 3.28, 13.09], [-1.67, 2.72, 14.0], [-1.67, 0.77, 14.1], [-1.67, 3.5, 15.77], [-1.67, 5.44, 15.87], [-3.34, 0.55, 16.78], [-3.34, 2.72, 16.85], [-3.34, 5.45, 18.87], [-3.34, 3.28, 18.94], [-1.67, 2.72, 19.84], [-1.67, 0.77, 19.94], [-1.67, 3.5, 21.62], [-1.67, 5.44, 21.72], [-3.34, 0.55, 22.63], [-3.34, 2.72, 22.7], [-3.35, 0.02, 24.75], [-3.33, 3.29, 24.76], [-1.67, 2.73, 25.64], [-1.67, 0.79, 25.87], [-1.66, 3.54, 27.37], [-1.45, 5.42, 27.59], [-3.73, 0.38, 29.21], [-3.39, 3.02, 28.51], [-0.0, 5.25, 7.45], [-10.02, 3.22, 7.22], [-8.35, 2.71, 8.06], [-8.35, 0.78, 8.26], [-8.35, 3.5, 9.92], [-8.35, 5.43, 10.09], [-10.02, 0.57, 10.94], [-10.02, 2.74, 10.99], [0.0, 5.45, 13.02], [0.0, 3.28, 13.09], [-8.35, 2.72, 14.0], [-8.35, 0.77, 14.1], [-8.35, 3.5, 15.77], [-8.35, 5.44, 15.87], [0.0, 0.55, 16.78], [0.0, 2.72, 16.85], [0.0, 5.45, 18.87], [0.0, 3.28, 18.94], [-8.35, 2.72, 19.84], [-8.35, 0.77, 19.94], [-8.35, 3.5, 21.62], [-8.35, 5.44, 21.72], [0.0, 0.55, 22.63], [0.0, 2.72, 22.7], [-10.01, 0.01, 24.71], [-0.02, 3.29, 24.75], [-8.37, 2.73, 25.61], [-8.35, 0.79, 25.82], [-8.41, 3.55, 27.32], [-8.37, 0.02, 27.6], [-9.96, 0.57, 28.62], [-10.01, 2.78, 28.54], [-8.44, 0.4, 40.78], [-6.2, 4.49, 40.49], [-4.58, 0.4, 38.86], [-7.28, 0.4, 38.54], [-5.76, 4.49, 36.82], [-8.47, 4.49, 36.48], [-6.92, 0.4, 34.84], [-4.62, 4.49, 34.48], [-8.11, 4.54, 32.82], [-5.79, 0.39, 32.47], [-4.2, 4.54, 30.78], [-6.97, 4.57, 30.5], [-3.43, 1.76, 40.78], [-1.18, 0.4, 40.49], [-9.59, 1.76, 38.86], [-2.27, 1.76, 38.54], [-0.75, 0.4, 36.82], [-3.46, 0.4, 36.48], [-1.93, 1.76, 34.83], [-9.64, 0.4, 34.52], [-3.11, 0.4, 32.76], [-0.79, 1.73, 32.48], [-9.34, 0.4, 30.73], [-1.93, 0.41, 30.35], [-8.44, 3.12, 40.78], [-6.2, 1.76, 40.49], [-4.58, 3.12, 38.86], [-7.28, 3.12, 38.54], [-5.76, 1.76, 36.82], [-8.47, 1.76, 36.48], [-6.93, 3.12, 34.81], [-4.62, 1.76, 34.48], [-8.12, 1.71, 32.82], [-5.82, 3.12, 32.36], [-4.21, 1.71, 30.76], [-6.99, 1.65, 30.51], [-3.43, 4.49, 40.78], [-1.18, 3.12, 40.49], [-9.59, 4.49, 38.86], [-2.27, 4.48, 38.54], [-0.75, 3.12, 36.82], [-3.46, 3.12, 36.48], [-1.93, 4.49, 34.83], [-9.64, 3.13, 34.47], [-3.13, 3.12, 32.79], [-0.78, 4.54, 32.48], [-9.18, 3.14, 30.98], [-1.84, 3.14, 30.61]], "relaxed_positions_A": [[-6.68, 5.25, 7.45], [-6.68, 3.22, 7.22], [-5.01, 2.71, 8.06], [-5.01, 0.78, 8.26], [-5.01, 3.5, 9.92], [-5.01, 5.43, 10.09], [-6.68, 0.57, 10.94], [-6.68, 2.74, 10.99], [-6.68, 5.45, 13.02], [-6.68, 3.28, 13.09], [-5.01, 2.72, 14.0], [-5.01, 0.77, 14.1], [-5.01, 3.5, 15.77], [-5.01, 5.44, 15.87], [-6.68, 0.55, 16.78], [-6.68, 2.72, 16.85], [-6.68, 5.45, 18.87], [-6.68, 3.28, 18.94], [-5.01, 2.72, 19.84], [-5.01, 0.77, 19.94], [-5.01, 3.5, 21.62], [-5.01, 5.44, 21.72], [-6.68, 0.55, 22.63], [-6.68, 2.72, 22.7], [-6.65, 0.02, 24.74], [-6.67, 3.3, 24.75], [-5.0, 2.76, 25.63], [-5.0, 0.83, 25.91], [-5.01, 3.62, 27.33], [-5.11, 0.08, 27.73], [-6.79, 0.43, 28.72], [-6.7, 2.94, 28.4], [-3.34, 5.25, 7.45], [-3.34, 3.22, 7.22], [-1.67, 2.71, 8.06], [-1.67, 0.78, 8.26], [-1.67, 3.5, 9.92], [-1.67, 5.43, 10.09], [-3.34, 0.57, 10.94], [-3.34, 2.74, 10.99], [-3.34, 5.45, 13.02], [-3.34, 3.28, 13.09], [-1.67, 2.72, 14.0], [-1.67, 0.77, 14.1], [-1.67, 3.5, 15.77], [-1.67, 5.44, 15.87], [-3.34, 0.55, 16.78], [-3.34, 2.72, 16.85], [-3.34, 5.45, 18.87], [-3.34, 3.28, 18.94], [-1.67, 2.72, 19.84], [-1.67, 0.77, 19.94], [-1.67, 3.5, 21.62], [-1.67, 5.44, 21.72], [-3.34, 0.55, 22.63], [-3.34, 2.72, 22.7], [-3.34, 0.02, 24.78], [-3.33, 3.29, 24.75], [-1.67, 2.74, 25.66], [-1.66, 0.8, 25.89], [-1.67, 3.56, 27.38], [-1.41, 5.43, 27.63], [-3.79, 0.39, 29.24], [-3.4, 3.03, 28.54], [-0.0, 5.25, 7.45], [-10.02, 3.22, 7.22], [-8.35, 2.71, 8.06], [-8.35, 0.78, 8.26], [-8.35, 3.5, 9.92], [-8.35, 5.43, 10.09], [-10.02, 0.57, 10.94], [-10.02, 2.74, 10.99], [0.0, 5.45, 13.02], [0.0, 3.28, 13.09], [-8.35, 2.72, 14.0], [-8.35, 0.77, 14.1], [-8.35, 3.5, 15.77], [-8.35, 5.44, 15.87], [0.0, 0.55, 16.78], [0.0, 2.72, 16.85], [0.0, 5.45, 18.87], [0.0, 3.28, 18.94], [-8.35, 2.72, 19.84], [-8.35, 0.77, 19.94], [-8.35, 3.5, 21.62], [-8.35, 5.44, 21.72], [0.0, 0.55, 22.63], [0.0, 2.72, 22.7], [-10.02, 0.01, 24.73], [-0.02, 3.29, 24.74], [-8.36, 2.73, 25.61], [-8.34, 0.8, 25.79], [-8.4, 3.55, 27.31], [-8.35, 0.02, 27.59], [-9.9, 0.58, 28.61], [-10.02, 2.78, 28.54], [-8.43, 0.4, 40.82], [-6.18, 4.49, 40.53], [-4.56, 0.4, 38.91], [-7.27, 0.4, 38.59], [-5.75, 4.49, 36.87], [-8.46, 4.49, 36.53], [-6.92, 0.4, 34.87], [-4.62, 4.48, 34.52], [-8.15, 4.53, 32.84], [-5.81, 0.39, 32.48], [-4.22, 4.54, 30.82], [-6.95, 4.58, 30.53], [-3.42, 1.76, 40.82], [-1.17, 0.4, 40.53], [-9.58, 1.76, 38.91], [-2.26, 1.76, 38.59], [-0.74, 0.4, 36.87], [-3.44, 0.4, 36.53], [-1.92, 1.77, 34.86], [-9.65, 0.4, 34.55], [-3.12, 0.4, 32.83], [-0.79, 1.74, 32.49], [-9.36, 0.4, 30.75], [-2.0, 0.41, 30.42], [-8.43, 3.13, 40.82], [-6.18, 1.76, 40.53], [-4.56, 3.13, 38.91], [-7.27, 3.13, 38.59], [-5.75, 1.76, 36.87], [-8.46, 1.76, 36.53], [-6.91, 3.13, 34.84], [-4.62, 1.76, 34.51], [-8.16, 1.73, 32.84], [-5.8, 3.12, 32.41], [-4.23, 1.71, 30.81], [-6.97, 1.64, 30.57], [-3.42, 4.49, 40.82], [-1.17, 3.13, 40.53], [-9.58, 4.49, 38.91], [-2.26, 4.49, 38.59], [-0.74, 3.13, 36.87], [-3.44, 3.13, 36.53], [-1.92, 4.49, 34.86], [-9.63, 3.13, 34.52], [-3.1, 3.13, 32.84], [-0.78, 4.53, 32.49], [-9.21, 3.13, 30.98], [-1.87, 3.14, 30.64]], "largest_force_eV_per_A": 0.032}, "notes_on_the_results": {"warnings": ["The Fermi level has reached r²SCAN's own conduction band, whose carriers hold it back, so the barriers are less sure. The edges are read just behind the relaxed atoms.", "A negative barrier's size isn't reliable, since the edges were corrected after the charge had settled, and the k-mesh misses the band's extremum. It means that there is little or no barrier, and that the other is about the gap.", "The crystals have begun to react or mix, and the values include that. These atoms have lost at least half of their shortest bonds to their own crystal, and are bonded to the other: 1 N of InGaN₂ (from In to Ru)."]}, "run_times": ["structure search with the learned potential PET-MAD and D3 (144 atoms): 286 s on 16 vCPUs (AMD EPYC).", "r²SCAN+rVV10 potentials and edges of a bulk crystal in our DFT code (8 atoms): 4 s on 16 vCPUs (AMD EPYC).", "HSE06 band edges of a bulk crystal in our DFT code (8 atoms): 22 s on 16 vCPUs (AMD EPYC).", "r²SCAN+rVV10 relaxation of a slab in our DFT code, 5 runs (48 to 144 atoms): 71 to 443 s each on 16 vCPUs (AMD EPYC).", "r²SCAN+rVV10 single point of a slab in our DFT code, 2 runs (144 atoms): 213 to 398 s each on 60 vCPUs (Intel Xeon).", "r²SCAN+rVV10 single point of a slab in our DFT code, 3 runs (48 to 96 atoms): 70 to 94 s each on 16 vCPUs (AMD EPYC)."]}